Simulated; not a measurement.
{"series": "Adsorption of ammonia and the primary amines, RNH2, on hydroxylated monoclinic ZrO₂(-111), with 4.5 bridging OH per nm²", "what_changes": "the group R", "about": "These values are gathered from the members' own records, and the series may have further members that aren't given here. A pair of members is compared in the methods that have both. The methods disagree on it if two put it in opposite orders, each by more than any stated margin, and it's otherwise too close to tell if one is within that margin. Signs are counted likewise. A percentage is null where the mean size is within the margin. Agreement between methods doesn't show that they're right.", "quantities": [{"quantity": "adsorption energy, in eV", "methods_and_checks": ["Plane-wave PAW DFT, with one adsorbate in a periodic slab's cell. A learned potential proposed the poses, r²SCAN+rVV10 relaxed the best, and the other functionals took its lowest structure, which they relaxed again on metals and left as it was elsewhere, so another form may be lower in them. Each value is for the lowest structure found in which the adsorbate stays whole, counted from the clean slab and the free adsorbate, and is negative for binding. A member that reacted in every start, or in effect in its lowest structure, is missing. Reactions weren't searched for and no barrier was calculated, so a member with no remark on a lower product may be only metastable too. Members can also differ in their cell, as each one's coverage shows, and unlike surfaces in their slab's thickness and in how fully they're ended."], "members": [{"member": "NH3", "note": "0.8 per nm²; N bonded to the surface's Zr at 2.40 Å, hydrogen-bonded, with 1 Zr–O bond of the slab opened; its class is unchecked against measurements", "r²SCAN+rVV10": -1.26, "rev-vdW-DF2": -1.18, "RPBE-D3": -1.2, "HSE06-D3": -1.32, "ωB97M-V": -1.26}, {"member": "MeNH2", "note": "0.8 per nm²; N bonded to the surface's Zr at 2.37 Å, hydrogen-bonded, with 1 Zr–O bond of the slab opened; its class is unchecked against measurements", "r²SCAN+rVV10": -1.36, "rev-vdW-DF2": -1.26, "RPBE-D3": -1.29, "HSE06-D3": -1.45, "ωB97M-V": -1.34}, {"member": "EtNH2", "note": "0.8 per nm²; N bonded to the surface's Zr at 2.43 Å, hydrogen-bonded; its class is unchecked against measurements", "r²SCAN+rVV10": -1.36, "rev-vdW-DF2": -1.22, "RPBE-D3": -1.25, "HSE06-D3": -1.41, "ωB97M-V": -1.41}, {"member": "BuNH2", "note": "0.8 per nm²; N bonded to the surface's Zr at 2.40 Å, hydrogen-bonded, with 1 Zr–O bond of the slab opened; its class is unchecked against measurements", "r²SCAN+rVV10": -1.56, "rev-vdW-DF2": -1.41, "RPBE-D3": -1.52, "HSE06-D3": -1.72, "ωB97M-V": -1.6}, {"member": "tBuNH2", "note": "0.8 per nm²; N bonded to the surface's Zr at 2.44 Å, hydrogen-bonded; its class is unchecked against measurements", "r²SCAN+rVV10": -1.44, "rev-vdW-DF2": -1.27, "RPBE-D3": -1.34, "HSE06-D3": -1.52, "ωB97M-V": -1.52}, {"member": "aniline", "note": "0.8 per nm²; N bonded to the surface's Zr at 2.44 Å, hydrogen-bonded, with 1 Zr–O bond of the slab opened; its class is unchecked against measurements", "r²SCAN+rVV10": -1.47, "rev-vdW-DF2": -1.28, "RPBE-D3": -1.35, "HSE06-D3": -1.72, "ωB97M-V": -1.59}], "agreement": {"margin": 0.05, "all methods": {"on_each_member's_sign": {"agree": 6, "disagree": 0}, "on_each_pair's_order": {"agree": 8, "disagree": 0, "too_close_to_tell": 7}}, "rev-vdW-DF2 against r²SCAN+rVV10": {"on_each_member's_sign": {"agree": 6, "disagree": 0}, "on_each_pair's_order": {"agree": 9, "disagree": 0, "too_close_to_tell": 6}, "mean_difference": 0.138, "mean_absolute_difference_as_percent_of_the_mean_size": 9.8, "mean_absolute_difference_in_changes_between_members_as_percent_of_their_mean_size": 40.3}, "RPBE-D3 against r²SCAN+rVV10": {"on_each_member's_sign": {"agree": 6, "disagree": 0}, "on_each_pair's_order": {"agree": 11, "disagree": 0, "too_close_to_tell": 4}, "mean_difference": 0.0833, "mean_absolute_difference_as_percent_of_the_mean_size": 5.9, "mean_absolute_difference_in_changes_between_members_as_percent_of_their_mean_size": 30.4}, "HSE06-D3 against r²SCAN+rVV10": {"on_each_member's_sign": {"agree": 6, "disagree": 0}, "on_each_pair's_order": {"agree": 12, "disagree": 0, "too_close_to_tell": 3}, "mean_difference": -0.115, "mean_absolute_difference_as_percent_of_the_mean_size": 8.2, "mean_absolute_difference_in_changes_between_members_as_percent_of_their_mean_size": 68.6}, "ωB97M-V against r²SCAN+rVV10": {"on_each_member's_sign": {"agree": 6, "disagree": 0}, "on_each_pair's_order": {"agree": 12, "disagree": 0, "too_close_to_tell": 3}, "mean_difference": -0.045, "mean_absolute_difference_as_percent_of_the_mean_size": 3.7, "mean_absolute_difference_in_changes_between_members_as_percent_of_their_mean_size": 49.7}}}]}